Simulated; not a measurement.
{"formula": "ZnUO4", "space_group": "Cmmm", "property": "Bader charges", "method": {"name": "r²SCAN, with Bader's analysis of the density", "program": "our DFT code", "known_error": "In our tests on over 100 crystals, our DFT code's and VASP's mean charges of an element differed by 0.01 e in the median, and by about 0.3 e at most, in perchlorates, where our DFT code's match a calculation with all the electrons."}, "notes": ["Sites are numbered by element in the order of the structure's list, and are given only where an element's atoms differ by 0.05 e or more.", "A Bader charge is not an oxidation state: in a salt it's usually smaller, and in an alloy it also counts how the atoms share the space.", "Our own script averages the atoms' charges, and gives any maximum of the density on a bond between two like atoms of a non-metal or metalloid to those atoms.", "The values leave out spin–orbit coupling.", "The remaining notes are on the crystal's structure and ground state.", "Where empty 5f levels set the gap, that in r²SCAN can be far narrower than a hybrid functional's, and we haven't tested it against measurement.", "With spin–orbit coupling a gap in r²SCAN is usually too narrow, so it needn't be nearer the real one than the gap without."], "structure": {"cell": {"a": 6.578, "b": 6.469, "c": 3.528}, "sites": [["Zn", "2a", 0, 0, 0], ["U", "2c", 0.5, 0, 0.5], ["O", "4h", 0.2062, 0, 0.5], ["O", "4i", 0, 0.3026, 0]], "relaxed_in": "r²SCAN", "starting_structure": "a guess, made by putting other elements into another crystal's structure, and relaxing or resizing it with learned potentials"}, "values": {"mean_charges_e": {"Zn": 1.43, "U": 3.01, "O": -1.11}, "charges_of_unlike_sites_e": {"O1": -1.08, "O2": -1.14}, "mean_basin_volumes_Å3": {"Zn": 9.2, "U": 14.4, "O": 12.9}}, "ground_state": {"method": "r²SCAN", "program": "our DFT code", "energy_above_hull_meV_per_atom": 0, "magnetic_order": "none"}, "run_times": {"this_property": ["Our DFT code, r²SCAN single point with Bader charges (6 atoms, 512 k-points): 21 s on 4 vCPUs (Intel Xeon)."]}}